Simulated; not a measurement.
{"subject": "a clean grain boundary", "material": "WSi2 (C11b)", "boundary": "(109)[010] symmetric tilt boundary", "method": "Plane-wave PAW DFT in our DFT code, at 0 K, without vibrations or spin–orbit coupling. The cell is a periodic bicrystal of 90 atoms, with two equivalent boundaries about 13 Å apart. r²SCAN relaxed its atoms (to 0.01 eV/Å, from a shaken start in place of the program's test for saddles) and its third vector, with the other two held at r²SCAN's bulk lattice. The boundary's energy is the bicrystal's excess over the perfect crystal, on the same k-points in the plane. The work of separation is the energy to part one boundary into two faces in the same repeat, so it has no plastic work and no larger reconstruction. The faces are as the cut leaves them, and may keep part of the boundary. r²SCAN relaxed the faces on a coarser mesh, and their energy is on the bicrystal's. The values in PBEsol and RPBE are single points on r²SCAN's structures, scaled evenly to each method's own bulk volume. The bicrystal's mesh has 80 k-points, a Gaussian smearing of 0.15 eV is extrapolated to none, and the smooth cutoff's middle is 450 eV in r²SCAN, 450 eV in PBEsol and 450 eV in RPBE. The search for lower electronic states was on for these energies.", "search": "Potentials only proposed the structures. 3,111 trials, many with annealing, varied the grains' slide and the boundary's number of atoms, in repeats of up to 2 coincidence cells, at the crystal's own composition. Most ran on the learned potential NEP89, and the learned potential PET-MAD ranked the best. The first two searches, which were independent, ended on the same energy. r²SCAN relaxed 5 candidates, and this is the lowest that ended soundly, or the simplest within 0.003 J/m² plus 0.7% of it. The cut is the weakest that the potential found among 63 flat and wavy ones, with the two weakest compared in r²SCAN.", "lab_check": "Our energies of conducting compounds' boundaries have no lab check, as we found no usable measurement.", "our_tests": "These are of samples from all our crystals. Of 62 boundaries searched again, about three times as long and from other seeds, 4 fell by 3 to 5% in energy and no other by over 1%. In 30, grains 1.7 times as thick changed the energy by 1.3% on average (at most 6.5%), and the excess volume by 0.03 Å (10% of its mean). Relaxing 13 again, with no symmetry and the program's own tolerances and test for saddles, left 12 within 0.5%, while one grain of the other transformed. On six, VASP's r²SCAN was within 3% of our DFT code's in the work of separation, and in the energy within 4%, or 0.003 J/m² for a twin of 0.02.", "doubts": ["Its work of separation is an upper bound, as a larger repeat or a further search may find a weaker cut."], "geometry": {"relation": "The upper grain is the lower one turned by 180° about the boundary's normal.", "disorientation_deg": 30, "lower_grain's_directions": {"x": "[010]", "y": "[-901]"}, "r²SCAN_lattice_constants_A": [3.212, 3.212, 7.804], "in_series": ["symmetric tilt about [010], at 30° (the tilt angle, which is 0° on (001))"]}, "boundary_energy_J_m2": {"r²SCAN": 2.084, "PBEsol": 2.07, "RPBE": 1.859}, "work_of_separation_J_m2": {"r²SCAN": 3.45, "PBEsol": 3.71, "RPBE": 2.94}, "agreement": "The methods agree on the sign of the boundary's energy, and span 11% of r²SCAN's value. The methods agree on the sign of the work of separation, and span 22% of r²SCAN's value.", "r²SCAN_form": {"about": "A bond joins unlike atoms within 3.27 Å, so any between like atoms go uncounted. An atom is disturbed if its nearest shells, of twelve or more atoms, lie, as a root mean square, over a tenth of the shortest bond from their places in either grain. A hole's radius is the distance from its middle to the nearest nucleus. Counts are for one boundary.", "excess_volume_A3_per_A2": 0.26, "repeat_in_coincidence_cells": 1, "repeat's_area_A2": 48.1, "the_boundary's_plane_is": "no mirror or glide plane", "disturbed_atoms_per_nm2": 39.5, "net_bonds_missing_per_nm2": 18.7, "bonds_cut_in_separation_per_nm2": 14.6, "shortest_distances_A": {"bicrystal": {"Si–Si": 2.27, "Si–W": 2.34, "W–W": 3.09}, "bulk": {"Si–Si": 2.58, "Si–W": 2.61, "W–W": 3.21}}, "roomiest_hole's_radius_A": {"bicrystal": 2.1, "bulk": 1.74}}, "r²SCAN_sites": {"about": "The 12 most disturbed of the boundary's unlike sites, and then the bulk's.", "columns": ["element", "height_over_the_boundary_A", "in_each_repeat", "bonds", "shortest_bond_A", "mean_bond_A", "voronoi_volume_A3"], "rows": [["Si", -0.45, 1, 3, 2.49, 2.71, 14.8], ["Si", 1.05, 1, 6, 2.52, 2.57, 14.5], ["W", 0.15, 1, 7, 2.34, 2.49, 14.4], ["Si", -1.09, 1, 5, 2.34, 2.52, 13.2], ["W", 0.92, 1, 9, 2.49, 2.62, 13.9], ["Si", -0.25, 1, 4, 2.54, 2.6, 15.0], ["Si", -0.96, 1, 3, 2.49, 2.5, 13.7], ["Si", 0.9, 1, 3, 2.51, 2.54, 14.5], ["Si", 1.88, 1, 4, 2.54, 2.57, 14.3], ["W", 1.86, 1, 8, 2.49, 2.54, 13.9], ["W", -0.96, 1, 10, 2.57, 2.66, 14.1], ["Si", -1.72, 1, 6, 2.45, 2.7, 14.9], ["W", "bulk", null, 10, 2.61, 2.61, 13.4], ["Si", "bulk", null, 5, 2.61, 2.61, 13.4]]}, "r²SCAN_other_forms": [{"repeat_in_coincidence_cells": 2, "boundary_energy_J_m2": 2.083, "excess_volume_A3_per_A2": 0.32}, {"repeat_in_coincidence_cells": 1, "boundary_energy_J_m2": 2.104, "excess_volume_A3_per_A2": 0.32}], "r²SCAN_structure": {"about": "The relaxed bicrystal, in Cartesian Å. One boundary lies at z = 12.82, and the other at about 0.", "cell": [[3.212, 0.0, 0.0], [-1.606, 14.97, 0.0], [0.0, 0.0, 25.642]], "atoms": ["W 0.80 3.44 0.15", "Si 2.41 5.21 0.90", "W 0.80 0.30 0.92", "Si 0.80 10.37 1.05", "Si 2.41 2.16 1.68", "W -0.80 12.13 1.86", "Si 0.80 7.28 1.88", "Si 0.80 14.03 2.52", "Si 0.80 4.05 2.61", "W -0.80 9.15 2.69", "W 2.41 6.01 3.39", "Si 0.80 0.98 3.43", "Si 0.80 11.02 3.50", "W 2.41 2.88 4.28", "Si 0.80 7.91 4.30", "Si -0.80 12.89 4.31", "Si 0.80 4.77 5.07", "W 0.80 14.75 5.15", "Si -0.80 9.80 5.16", "Si 0.80 1.67 5.92", "Si 2.41 6.67 5.94", "W 0.80 11.68 6.03", "Si 2.41 3.57 6.76", "W 0.80 8.56 6.80", "Si -0.80 13.54 6.83", "W 0.80 5.44 7.60", "Si 2.41 0.48 7.63", "Si -0.80 10.47 7.68", "Si 2.41 7.33 8.42", "W 0.80 2.38 8.46", "Si 0.80 12.33 8.59", "Si 2.41 4.26 9.26", "Si 0.80 9.25 9.28", "W -0.80 14.28 9.42", "Si 2.41 1.20 10.04", "Si 0.80 6.08 10.11", "W -0.80 11.10 10.23", "W -0.80 7.90 10.87", "Si 0.80 3.12 10.94", "Si 0.80 13.13 11.10", "Si 0.80 9.56 11.73", "W 2.41 4.91 11.86", "Si -0.80 14.96 11.86", "Si 2.41 1.92 12.37", "Si 0.80 6.90 12.57", "W 0.80 11.53 12.97", "Si -0.80 9.76 13.72", "W 0.80 14.67 13.74", "Si 0.80 4.60 13.87", "Si -0.80 12.81 14.50", "W 2.41 2.84 14.68", "Si 0.80 7.69 14.71", "Si 0.80 0.94 15.34", "Si 0.80 10.92 15.43", "W 2.41 5.82 15.51", "W -0.80 8.96 16.21", "Si 0.80 13.99 16.25", "Si 0.80 3.95 16.32", "W -0.80 12.09 17.10", "Si 0.80 7.06 17.12", "Si 2.41 2.08 17.13", "Si 0.80 10.20 17.89", "W 0.80 0.22 17.97", "Si 2.41 5.17 17.98", "Si 0.80 13.30 18.74", "Si -0.80 8.30 18.76", "W 0.80 3.29 18.85", "Si -0.80 11.40 19.58", "W 0.80 6.41 19.62", "Si 2.41 1.43 19.65", "W 0.80 9.53 20.42", "Si -0.80 14.49 20.45", "Si 2.41 4.50 20.50", "Si -0.80 7.64 21.24", "W 0.80 12.59 21.28", "Si 0.80 2.64 21.41", "Si -0.80 10.71 22.08", "Si 0.80 5.72 22.11", "W 2.41 0.69 22.24", "Si -0.80 13.77 22.86", "Si 0.80 8.89 22.93", "W 2.41 3.87 23.05", "W 2.41 7.07 23.69", "Si 0.80 11.85 23.77", "Si 0.80 1.84 23.92", "Si 0.80 5.41 24.55", "W -0.80 10.06 24.68", "Si 2.41 0.01 24.68", "Si -0.80 13.05 25.19", "Si 0.80 8.07 25.39"]}, "run_times": ["search for the boundary's low forms, on the learned potential NEP89 (in LAMMPS) and the learned potential PET-MAD, 4 runs: 952 to 1,303 s each on 16 vCPUs (AMD EPYC).", "r²SCAN relaxation of the bulk, in our DFT code (3 atoms): 136 s on 16 vCPUs (AMD EPYC).", "r²SCAN relaxation of one form of the boundary, with single points of it and of the perfect crystal, in our DFT code, 4 runs (90 atoms): 236 to 469 s each on 16 vCPUs (AMD EPYC, Intel Xeon).", "r²SCAN relaxation of one form of the boundary, with single points of it and of the perfect crystal, in our DFT code (180 atoms): 413 s on 32 vCPUs (AMD EPYC).", "r²SCAN single points of the bicrystal and the perfect crystal, in our DFT code, 2 runs (90 atoms): 1,063 to 1,130 s each on 16 vCPUs (AMD EPYC).", "search for the weakest cut, on the learned potential PET-MAD (90 atoms): 138 s on 16 vCPUs (AMD EPYC).", "r²SCAN relaxation and single point of the cleaved cell, in our DFT code, 2 runs (90 atoms): 891 to 975 s each on 32 vCPUs (AMD EPYC, Intel Xeon).", "PBEsol relaxation of the bulk, in our DFT code (3 atoms): 106 s on 16 vCPUs (AMD EPYC).", "PBEsol single points of the bicrystal and the perfect crystal, in our DFT code (90 atoms): 540 s on 16 vCPUs (AMD EPYC).", "PBEsol single point of the cleaved cell, in our DFT code (90 atoms): 307 s on 32 vCPUs (AMD EPYC).", "RPBE relaxation of the bulk, in our DFT code (3 atoms): 105 s on 16 vCPUs (AMD EPYC).", "RPBE single points of the bicrystal and the perfect crystal, in our DFT code (90 atoms): 516 s on 16 vCPUs (AMD EPYC).", "RPBE single point of the cleaved cell, in our DFT code (90 atoms): 268 s on 32 vCPUs (AMD EPYC).", "r²SCAN single points of the bicrystal and the perfect crystal, in our DFT code (180 atoms): 881 s on 32 vCPUs (AMD EPYC)."]}